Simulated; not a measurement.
{"formula": "Ba3CaRhO6", "space_group": "R-3c", "property": "pair of antisites", "of": {"defect": "Ba and Ca on each other's sites", "charge": 0}, "method": {"name": "r²SCAN supercell, relaxed in a fixed cell", "program": "dft", "known_error": "It wasn't checked against measurement; in our tests larger cells changed it by up to 0.52 eV, and may change it by more where the two atoms aren't neighbours or leave their sites."}, "notes": ["Two nearby atoms of unlike elements, from among Ba, Ca and Rh, were exchanged in a ferromagnetic supercell of 66 atoms that repeats every 10.2 Å, and all atoms were relaxed in the fixed cell.", "Only the neutral defect was calculated, though in a crystal with a gap a charged one may cost less.", "The remaining notes are on the crystal's structure and ground state.", "r²SCAN can choose the wrong magnetic order, or give one to a crystal that really has none."], "caution": "The crystal's structure or ground state is in some doubt; see the notes after the results.", "values": {"energy_to_exchange_two_nearby_atoms_eV": 2.12}, "structure": {"cell": {"a": 10.241, "c": 11.7}, "sites": [["Ba", "18e", 0.3634, 0, 0.25], ["Ca", "6a", 0, 0, 0.25], ["Rh", "6b", 0, 0, 0], ["O", "36f", 0.0186, 0.168, 0.3943]], "relaxed_in": "r²SCAN", "starting_structure": "a guess, made by putting other elements into another crystal's structure, and relaxing or resizing it with learned potentials"}, "ground_state": {"method": "r²SCAN", "program": "dft", "energy_above_hull_meV_per_atom": 0, "magnetic_order": "ferromagnetic", "kind_of_order_is_decided_in_this_method": false}, "notes_on_the_results": {"notes": ["The cheapest pair is Ba–Ca (3.84 Å), whose exchange takes 2.12 eV.", "The mean distance to the atoms that were nearest to each site goes from 2.79 to 2.68 Å with Ca on Ba's site (8 O, which end at 2.46 to 3.04 Å) and from 2.35 to 2.54 Å with Ba on Ca's site (6 O). Those atoms are each site's nearest before the swap, and needn't be so afterwards.", "The crystal's gap in r²SCAN is 0.15 eV, and the swap leaves no level deep in it, and no free electrons or holes.", "A learned potential (PET-OMat) gave DFT its first guesses, and found no other low minimum by pushing the atoms around this pair, leaving aside any in which it goes back. Also relaxed: Ba–Ca (3.79 Å), 0.02 eV higher; Ca–Rh (2.93 Å), 0.06 eV higher; Ba–Ca (3.71 Å), 0.08 eV higher; Ba–Ca (3.75 Å), 0.09 eV higher. Further pairs were relaxed only with that potential, which puts Ba–Rh (3.42 Å) and Ba–Rh (3.41 Å) higher, though it can misrank them.", "The remaining notes are on the crystal's structure and ground state.", "The magnetic order is undecided, since the lowest states are too close to rank with confidence.", "A distortion to a lower symmetry strains the crystal by up to 0.7% and shifts atoms by up to 0.04 Å, which is averaged out in the structure that is given.", "Without a U, the gap in r²SCAN of a compound with moments on an open d shell can be several times too narrow.", "The ground state leaves out spin–orbit coupling, which is strong on Rh, and can change or remove the moments, and with them the order and any gap."]}, "run_times": {"this_property": ["The learned potential PET-OMat, relaxations of a supercell with an antisite pair (66 atoms, 7 defect positions): 55 s on 16 vCPUs (AMD EPYC).", "r²SCAN relaxation in a fixed cell, 6 runs (66 atoms, 16 k-points, spin-polarised): from 96 s (6 steps) to 5.2 min (12 steps) on 16 vCPUs (AMD EPYC), summing to 16 min.", "r²SCAN single point, 19 runs (spin-polarised): from 13 s (22 atoms, 48 k-points) to 4.1 min (66 atoms, 48 k-points) on 16 vCPUs, summing to 36 min.", "Together these used 14 vCPU-hours.", "Its runs, timed or not, include those on the perfect crystal."]}}